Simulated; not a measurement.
{"series": "The head-to-tail 90° wall on (011), a twin that exchanges b and c, by the operation (a,c,b), moving so that each oxygen stays within its own tetrahedron of cations, with La in place of a cation paired with a vacancy of O, with a charge of +1, at (0, 0, 0) and (0.25, −0.25, −0.25) of the non-polar parent's cell, in a supercell of 264 sites", "what_changes": "the crystal", "about": "These values are gathered from the members' own records, and the series may have further members that aren't given here. A pair of members is compared in the methods that have both. The methods disagree on it if two put it in opposite orders, each by more than any stated margin, and it's otherwise too close to tell if one is within that margin. Signs are counted likewise. A percentage is null where the mean size is within the margin. Agreement between methods doesn't show that they're right.", "quantities": [{"quantity": "the defect's binding energy to the wall, in eV", "methods_and_checks": ["Plane-wave PAW DFT at 0 K in the DFT code. The structures are r²SCAN+rVV10's, and the other methods are single points on those, scaled to their own lattices. No measured binding energy was found. In cells of 1.5 to 2.25 times the area, those of 54 cases in wurtzites changed on average by 7% of their mean size (one more took another form), three in PbTiO₃ by 27% and nine in HfO₂ by 23%."], "members": [{"member": "HfO₂", "note": "The potential steps by 0.10 V at the wall, and the periodic cell distorts that, which can move this charged defect's energies by about 0.05 eV. At 3 of its places the flat wall was no minimum, and all or part of it moved with no barrier.", "r²SCAN+rVV10": 0.683, "r²SCAN": 0.639, "PBEsol": 0.638, "LDA": 0.696, "HSE06": 0.635}, {"member": "Hf₀.₅Zr₀.₅O₂ (ordered, in planes that alternate along a)", "note": "The potential steps by 0.17 V at the wall, and the periodic cell distorts that, which can move this charged defect's energies by about 0.08 eV. At 3 of its places the flat wall was no minimum, and all or part of it moved with no barrier.", "r²SCAN+rVV10": 0.612, "r²SCAN": 0.569, "PBEsol": 0.584, "LDA": 0.641, "HSE06": 0.566}], "agreement": {"margin": 0.02, "all methods": {"on_each_member's_sign": {"agree": 2, "disagree": 0}, "on_each_pair's_order": {"agree": 1, "disagree": 0}}, "r²SCAN against r²SCAN+rVV10": {"on_each_member's_sign": {"agree": 2, "disagree": 0}, "on_each_pair's_order": {"agree": 1, "disagree": 0}, "mean_difference": -0.0435, "mean_absolute_difference_as_percent_of_the_mean_size": 6.7, "mean_absolute_difference_in_changes_between_members_as_percent_of_their_mean_size": 1.4}, "PBEsol against r²SCAN+rVV10": {"on_each_member's_sign": {"agree": 2, "disagree": 0}, "on_each_pair's_order": {"agree": 1, "disagree": 0}, "mean_difference": -0.0365, "mean_absolute_difference_as_percent_of_the_mean_size": 5.6, "mean_absolute_difference_in_changes_between_members_as_percent_of_their_mean_size": 23.9}, "LDA against r²SCAN+rVV10": {"on_each_member's_sign": {"agree": 2, "disagree": 0}, "on_each_pair's_order": {"agree": 1, "disagree": 0}, "mean_difference": 0.021, "mean_absolute_difference_as_percent_of_the_mean_size": 3.2, "mean_absolute_difference_in_changes_between_members_as_percent_of_their_mean_size": 22.5}, "HSE06 against r²SCAN+rVV10": {"on_each_member's_sign": {"agree": 2, "disagree": 0}, "on_each_pair's_order": {"agree": 1, "disagree": 0}, "mean_difference": -0.047, "mean_absolute_difference_as_percent_of_the_mean_size": 7.3, "mean_absolute_difference_in_changes_between_members_as_percent_of_their_mean_size": 2.8}}}, {"quantity": "the highest climb to pass the defect, in the harder direction, less the clean wall's barrier, in eV", "methods_and_checks": ["Plane-wave PAW DFT at 0 K in the DFT code. The structures are r²SCAN+rVV10's, and the other methods are single points on those, scaled to their own lattices. These barriers are for a periodic cell, and none has been checked against a measurement. In AlN eight defects' effects on one changed by 100% of their mean size, on average, in a cell of twice the area."], "members": [{"member": "HfO₂", "note": "The potential steps by 0.10 V at the wall, and the periodic cell distorts that, which can move this charged defect's energies by about 0.05 eV. At 3 of its places the flat wall was no minimum, and all or part of it moved with no barrier. The wall rested on only one side of the defect, so no band passes it, and the highest climb is only an estimate from the clean barrier. Switching carries one part of the defect along, and a wall that leaves it behind wasn't calculated.", "r²SCAN+rVV10": 0.684, "r²SCAN": 0.64, "PBEsol": 0.638, "LDA": 0.698, "HSE06": 0.636}, {"member": "Hf₀.₅Zr₀.₅O₂ (ordered, in planes that alternate along a)", "note": "The potential steps by 0.17 V at the wall, and the periodic cell distorts that, which can move this charged defect's energies by about 0.08 eV. At 3 of its places the flat wall was no minimum, and all or part of it moved with no barrier. The wall rested on only one side of the defect, so no band passes it, and the highest climb is only an estimate from the clean barrier. Switching carries one part of the defect along, and a wall that leaves it behind wasn't calculated.", "r²SCAN+rVV10": 0.612, "r²SCAN": 0.57, "PBEsol": 0.585, "LDA": 0.642, "HSE06": 0.568}], "agreement": {"margin": 0.02, "all methods": {"on_each_member's_sign": {"agree": 2, "disagree": 0}, "on_each_pair's_order": {"agree": 1, "disagree": 0}}, "r²SCAN against r²SCAN+rVV10": {"on_each_member's_sign": {"agree": 2, "disagree": 0}, "on_each_pair's_order": {"agree": 1, "disagree": 0}, "mean_difference": -0.043, "mean_absolute_difference_as_percent_of_the_mean_size": 6.6, "mean_absolute_difference_in_changes_between_members_as_percent_of_their_mean_size": 2.8}, "PBEsol against r²SCAN+rVV10": {"on_each_member's_sign": {"agree": 2, "disagree": 0}, "on_each_pair's_order": {"agree": 1, "disagree": 0}, "mean_difference": -0.0365, "mean_absolute_difference_as_percent_of_the_mean_size": 5.6, "mean_absolute_difference_in_changes_between_members_as_percent_of_their_mean_size": 26.4}, "LDA against r²SCAN+rVV10": {"on_each_member's_sign": {"agree": 2, "disagree": 0}, "on_each_pair's_order": {"agree": 1, "disagree": 0}, "mean_difference": 0.022, "mean_absolute_difference_as_percent_of_the_mean_size": 3.4, "mean_absolute_difference_in_changes_between_members_as_percent_of_their_mean_size": 22.2}, "HSE06 against r²SCAN+rVV10": {"on_each_member's_sign": {"agree": 2, "disagree": 0}, "on_each_pair's_order": {"agree": 1, "disagree": 0}, "mean_difference": -0.046, "mean_absolute_difference_as_percent_of_the_mean_size": 7.1, "mean_absolute_difference_in_changes_between_members_as_percent_of_their_mean_size": 5.6}}}]}